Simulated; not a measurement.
{"formula": "Hf6SiBi2", "space_group": "P-62m", "property": "orbital make-up of the electronic states", "method": {"name": "r²SCAN, with Löwdin's projections of the states", "program": "our DFT code", "known_error": "In our tests on 61 crystals, our DFT code and VASP agreed within 0.05 eV on a centre and 1 point on a share nine times in ten, but another choice of orbitals often changes a share by 10 to 60% of itself, and typically moves a centre by 0.1 eV, or by 0.3 for an early metal's d and 0.7 for a metal's p."}, "notes": ["Our DFT code projects the states on free atoms' orbitals, made orthogonal by Löwdin's method, and our own script averages over energy, so counts and shares are approximate.", "A shell's centre is the mean energy of the middle 80% of its filled states, over all its element's atoms, and its marks are the means around their 10% and 90% points. Its count includes its share of the bonds, so a formally empty shell has one too.", "Energies are from the Fermi level, and states are counted down to −17 eV. A shell may have gaps between its marks, so its centre is a mean and needn't be a level. Weight in a distant band can pull a mark far out, and the centre too.", "Densities of states are of both spins, and are converged to about 5%, except beside narrow peaks and in dips. Those at the Fermi level are averaged over about 0.1 eV, so beside a steep edge they take in its tail.", "The rest of the states lies in shells that aren't named, such as most elements' outer s, or in no orbital, as between the atoms. Most metals' empty p shells aren't projected on, so their neighbours' counts and shares take in part of that weight.", "These states are calculated without spin–orbit coupling, which would split Bi 6p and Hf 5d."], "values": {"filled_shells": {"Hf 5d": {"electrons_per_atom": 3.2, "centre_eV": -2.3, "lower_mark_eV": -6.1, "upper_mark_eV": -0.7}, "Si 3p": {"electrons_per_atom": 2.9, "centre_eV": -3.8, "lower_mark_eV": -5.7, "upper_mark_eV": -2.3}, "Bi 6s": {"electrons_per_atom": 1.5, "centre_eV": -12.48, "lower_mark_eV": -13.1, "upper_mark_eV": -10.2}, "Bi 6p": {"electrons_per_atom": 3.6, "centre_eV": -4.23, "lower_mark_eV": -6.0, "upper_mark_eV": -2.3}}, "states_at_the_fermi_level_per_eV_per_atom": 0.49, "mean_states_per_eV_per_atom_in_ranges_from_the_fermi_level": {"−1.5 to 0 eV": 0.58, "−0.3 to 0 eV": 0.31, "0 to 0.3 eV": 0.69, "0 to 1.5 eV": 0.72}, "shares_at_the_fermi_level_percent": {"Hf 5d": 84, "Si 3p": 3, "Bi 6p": 3, "the rest": 9}, "states_at_the_fermi_level_per_eV_per_atom_of_its_element": {"Hf 5d": 0.62, "Si 3p": 0.15, "Bi 6s": 0.006, "Bi 6p": 0.064}}, "structure": {"cell": {"a": 7.571, "c": 3.921}, "sites": [["Hf", "3f", 0.3817, 0, 0], ["Hf", "3g", 0.7643, 0, 0.5], ["Si", "1a", 0, 0, 0], ["Bi", "2d", "1/3", "2/3", 0.5]], "relaxed_in": "r²SCAN", "starting_structure": "a guess, made by putting other elements into another crystal's structure, and relaxing or resizing it with learned potentials"}, "ground_state": {"method": "r²SCAN", "program": "our DFT code", "energy_above_hull_meV_per_atom": 0, "magnetic_order": "none"}, "notes_on_the_results": {"notes": ["Within 1.5 eV of the Fermi level the density of states, per eV and atom and averaged over about 0.1 eV, is highest (1.62) at the lower end of that range. Within 1.5 eV of the Fermi level it is lowest (0.18) at −0.35 eV."]}, "run_times": {"this_property": ["Our DFT code, r²SCAN single point with density of states (9 atoms, 324 k-points, 1,700-point k-mesh for the density of states): 30 s on 16 vCPUs (AMD EPYC)."]}}